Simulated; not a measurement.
{"material": "amorphous Si₅₃Sr₄₂La₅ oxide", "family": "silicate, aluminate and oxynitride glasses", "design": {"Al": 0, "Mg": 0, "Sr": 42, "La": 5, "Y": 0, "Sc": 0, "Ta": 0, "Ti": 0, "nitrogen": 0}, "nominal_atomic_percent": {"Si": 20.74, "Sr": 16.44, "La": 1.96, "O": 60.86}, "method": "One small cell of this glass, which a learned potential quenched from the melt. r²SCAN in the DFT code relaxed the atoms without spin, in a cell whose volume the potential had set, and HSE06 was run on the result. A gap lies between a cell's highest filled and lowest empty levels at Γ, so tail and defect states count. The formation energy is from the elements' crystals and O₂ and N₂ molecules, with no correction. The quench is many orders of magnitude faster than any real melt's, and the glass has no hydrogen or pores, so a deposited film may be denser or lighter. This composition may crystallise or unmix when it is really melted.", "check_against_measurements": "None of these values has been checked against measurements.", "atoms_in_the_cell": {"La": 2, "O": 48, "Si": 16, "Sr": 13}, "shows_crystalline_order": false, "formation_energy_ev_per_atom": -3.166, "r2scan_gap_ev": 4.238, "hse06_gap_ev": 5.238, "relaxation": {"converged": true, "steps": 6, "energy_change_ev": -0.113, "largest_force_left_ev_per_angstrom": 0.057}, "structure_from_the_learned_potential": {"cubic_cell_side_angstrom": 10.627, "positions_angstrom": {"La": [[1.849, 2.832, 10.023], [9.358, 6.197, 8.919]], "O": [[4.51, 2.817, 6.345], [0.415, 0.003, 7.496], [8.761, 1.032, 8.108], [6.918, 4.778, 2.449], [3.69, 9.316, 1.802], [8.183, 4.511, 0.116], [6.85, 9.203, 5.89], [1.461, 1.331, 5.325], [8.864, 2.911, 2.139], [8.311, 4.836, 5.35], [3.815, 3.056, 0.754], [4.211, 7.107, 3.25], [2.684, 6.43, 0.446], [5.2, 0.524, 7.881], [2.81, 5.141, 8.689], [5.861, 4.598, 9.517], [5.157, 0.483, 5.238], [10.282, 10.451, 2.573], [1.627, 2.955, 2.143], [9.037, 8.087, 3.317], [5.788, 7.634, 1.29], [6.887, 2.189, 10.394], [9.487, 2.776, 6.27], [0.863, 8.812, 4.358], [5.371, 6.247, 5.566], [1.055, 7.214, 9.09], [5.812, 9.264, 3.394], [1.748, 2.301, 7.762], [0.047, 1.389, 9.917], [2.855, 10.546, 6.987], [10.454, 5.183, 7.065], [9.09, 7.67, 7.295], [3.157, 0.406, 9.643], [3.999, 8.757, 8.609], [3.74, 4.222, 3.162], [0.633, 4.906, 10.185], [6.961, 1.944, 6.474], [6.892, 9.765, 0.225], [9.452, 5.584, 2.154], [0.313, 4.332, 4.669], [3.912, 1.521, 2.815], [2.683, 6.487, 5.391], [0.25, 7.861, 1.877], [6.814, 7.469, 9.42], [8.399, 7.541, 0.755], [4.25, 8.657, 5.314], [8.029, 3.584, 8.36], [9.651, 9.679, 9.584]], "Si": [[5.608, 9.566, 5.008], [1.598, 0.988, 6.872], [5.363, 1.493, 6.54], [4.833, 8.382, 2.394], [8.307, 4.359, 1.78], [10.129, 0.358, 8.817], [1.848, 5.932, 9.751], [9.36, 7.173, 1.968], [6.945, 8.169, 0.226], [8.302, 2.372, 7.302], [3.257, 2.897, 2.319], [3.797, 10.315, 8.33], [9.789, 4.393, 5.815], [7.105, 3.642, 9.778], [10.488, 8.991, 3.152], [4.11, 7.03, 4.928]], "Sr": [[4.904, 6.444, 8.202], [5.005, 0.826, 0.642], [7.873, 7.146, 5.308], [1.951, 8.909, 0.043], [2.814, 10.454, 4.041], [2.355, 4.151, 6.321], [8.726, 0.783, 0.806], [0.889, 7.973, 6.708], [5.998, 3.998, 4.584], [4.901, 5.244, 1.085], [10.519, 2.124, 3.692], [1.578, 5.55, 2.855], [7.492, 9.48, 8.162]]}}, "structure_relaxed_by_dft": {"cubic_cell_side_angstrom": 10.627, "positions_angstrom": {"La": [[1.816, 2.857, 10.015], [9.36, 6.216, 8.932]], "O": [[4.516, 2.801, 6.271], [0.445, 10.608, 7.547], [8.754, 1.015, 8.095], [6.908, 4.8, 2.445], [3.727, 9.316, 1.802], [8.205, 4.504, 0.124], [6.821, 9.159, 5.923], [1.415, 1.301, 5.339], [8.827, 2.915, 2.195], [8.301, 4.849, 5.369], [3.774, 3.075, 0.744], [4.227, 7.099, 3.252], [2.765, 6.479, 0.341], [5.213, 0.558, 7.871], [2.77, 5.156, 8.631], [5.875, 4.604, 9.534], [5.174, 0.471, 5.223], [10.3, 10.447, 2.584], [1.611, 2.989, 2.161], [9.065, 8.08, 3.336], [5.805, 7.625, 1.297], [6.891, 2.201, 10.438], [9.495, 2.787, 6.282], [0.884, 8.802, 4.359], [5.332, 6.235, 5.589], [1.055, 7.244, 9.058], [5.835, 9.232, 3.42], [1.763, 2.297, 7.762], [0.018, 1.371, 9.929], [2.879, 10.563, 6.981], [10.456, 5.194, 7.075], [9.047, 7.649, 7.268], [3.176, 0.413, 9.638], [4.069, 8.787, 8.602], [3.738, 4.213, 3.157], [0.668, 4.958, 10.239], [6.971, 1.956, 6.458], [6.884, 9.771, 0.234], [9.454, 5.584, 2.17], [0.295, 4.346, 4.675], [3.858, 1.515, 2.797], [2.649, 6.471, 5.346], [0.268, 7.85, 1.87], [6.849, 7.464, 9.438], [8.411, 7.571, 0.777], [4.233, 8.646, 5.314], [8.015, 3.561, 8.365], [9.586, 9.662, 9.563]], "Si": [[5.603, 9.541, 5.026], [1.597, 0.978, 6.886], [5.374, 1.501, 6.52], [4.852, 8.372, 2.4], [8.301, 4.362, 1.783], [10.107, 0.335, 8.823], [1.851, 5.959, 9.714], [9.373, 7.177, 1.977], [6.953, 8.176, 0.241], [8.311, 2.363, 7.302], [3.239, 2.906, 2.307], [3.821, 10.339, 8.324], [9.778, 4.406, 5.829], [7.119, 3.642, 9.793], [10.518, 8.983, 3.149], [4.083, 7.021, 4.922]], "Sr": [[4.892, 6.435, 8.252], [4.988, 0.858, 0.651], [7.837, 7.134, 5.276], [2.063, 8.9, 10.616], [2.818, 10.476, 4.085], [2.352, 4.136, 6.31], [8.713, 0.784, 0.809], [0.848, 7.902, 6.677], [5.999, 4.008, 4.567], [4.895, 5.243, 1.092], [10.519, 2.135, 3.692], [1.56, 5.501, 2.818], [7.47, 9.475, 8.177]]}}, "run_times": ["a learned potential's quench at 7 K/ps in LAMMPS, 4 melts to a run, 4 runs (399 to 401 atoms): 3,551 to 4,432 s each on 4 vCPUs (AMD EPYC).", "a learned potential's quench of 6 small cells in LAMMPS (79 atoms): 444 s on 4 vCPUs (AMD EPYC).", "r²SCAN relaxation, 6 runs (79 to 82 atoms): 25 to 67 s each on 16 vCPUs (AMD EPYC, Intel Xeon).", "r²SCAN single point, 6 runs (79 to 82 atoms): 8 to 14 s each on 16 vCPUs (AMD EPYC, Intel Xeon).", "HSE06 single point, 6 runs (79 to 82 atoms): 13 to 21 s each on 16 vCPUs (AMD EPYC)."]}